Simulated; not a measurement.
{"property": "nucleation of a metal on a surface: a small cluster, flat against heaped", "metal": "Sn", "atoms": 2, "substrate": "a free monolayer of MoS₂, with one top S in 16 missing", "series": ["Sn clusters on a free monolayer of MoS₂, with one top S in 16 missing, by the number of atoms", "Clusters of 2 atoms on a free monolayer of MoS₂, with one top S in 16 missing, by the metal", "Clusters of 2 Sn atoms, by the substrate"], "slab": "The sheet has the bulk crystal's lattice, and one atom is held so that it can't drift. Its cell has 47 atoms.", "method": "Plane-wave PAW DFT, with a dipole correction, a 2×2 k-mesh and 0.03 eV of Gaussian smearing, from which the energies are extrapolated to none. r²SCAN+rVV10 (cutoff 450 eV) chose the structures. PBEsol (420 eV) and rev-vdW-DF2 (420 eV) relaxed those again wherever they give a value, with no wider search. All are on r²SCAN+rVV10's lattice. HSE06+D3(BJ) (420 eV) gives single points on r²SCAN+rVV10's structures. In the DFT code each final energy had a search for lower electronic states with collinear spins, which doesn't try every magnetic order. There is no spin–orbit, zero-point or thermal term, and no vibrations were calculated. The free atom is in each method's lowest state, which needn't be the real atom's.", "search": "The learned potentials PET-MAD-S v1.6.0 and PET-OMat-S v1.0.0 (with D3) and a third one relaxed 350 random, grown and altered starts, and any that split or came within 4.3 Å of its periodic image was dropped. r²SCAN+rVV10 at 450 eV on a 1×1 k-mesh shifted off Γ began to relax 8 of their low structures, and went on with 2, of which 1 had the full settings. A potential also chose some of the relaxations' steps, but every structure here ends on DFT's own forces (at most 0.06 eV/Å, or 0.08 in the other relaxed methods).", "definitions": "A cluster is heaped if an atom sits on top of others, or stands over 1.2 Å above one and clearly further from the slab, so an upright one counts. Any other is called flat, and can be tilted, puckered or even three-dimensional. Either may be a saddle. One under which a bond of the slab has parted counts apart, as reacted. Reactions, alloying and defects weren't searched for. But for their difference, the energies are of the lower of flat and heaped, and a positive binding is a gain.", "known_errors": "This method missed our own marks against measurements. In r²SCAN+rVV10, dimers' binding on metals had a median error of 47% (0.09 eV; always guessing the measured median gives 34%), too strong in 6 of 14, with the right sign in 10 of 11 changes over 0.1 eV. Lone atoms' binding, nearly all on metals, had a median error of 26% (0.53 eV; always guessing the measured median gives 15%), too strong in 21 of 26, with the right sign in 48 of 62 changes over 0.1 eV. Whether the flat cluster of six is the lower gave the observed wetting in 50 of 59 pairs, and wrongly said 'wets' in 9 and 'does not wet' in 0, while guessing that metals alone are wetted gets 50. No nitride, silica or passivated face was among these. A search of twice the effort from another seed, on 25 random pairs of this sort, ended over 0.1 eV lower for 8 of 129 structures and as much higher for 1 (by at most 1.2 eV, or 11% of that one's binding against free atoms). It found 6 forms that the first hadn't, and missed 3. With a denser mesh (and a metal one layer thicker) or a wider sheet, the binding per atom of 12 clusters of four against free atoms moved by at most 0.09 eV (2%). Heaped less flat moved by at most 0.11 eV (10% of its mean size), but for one case whose new search missed the lowest heap, by 2.0 eV.", "doubts": ["The lone adatom sits in the cell's one vacancy, so a binding against lone adatoms or smaller clusters sets one cluster on one vacancy against parts that each have their own. It's far weaker than the binding of an atom that arrives over the perfect sheet, and a negative value doesn't mean that the atoms repel.", "Some of these results are doubtful; see the notes after them."], "note": "Its flat form's atoms differ in height by 1.4 Å, so that form isn't a level layer.", "energies_eV": {"binding per atom, against lone adatoms": {"r²SCAN+rVV10": -0.33, "PBEsol": -0.2, "rev-vdW-DF2": -0.28, "HSE06+D3(BJ)": -0.41}, "binding of the last atom, against a lone adatom": {"r²SCAN+rVV10": -0.67, "PBEsol": -0.4, "rev-vdW-DF2": -0.56, "HSE06+D3(BJ)": -0.81}, "binding per atom, against free atoms": {"r²SCAN+rVV10": 3.12, "PBEsol": 3.4, "rev-vdW-DF2": 3.07, "HSE06+D3(BJ)": 3.58}}, "agreement_on_the_sign": {"binding per atom, against lone adatoms": "all 4 methods agree"}, "forms_not_found": {"heaped": "Of the heaped structures that r²SCAN+rVV10 followed, 2 became flat."}, "structures_in_r²SCAN+rVV10": {"surface_cell_ang": [[12.69, 0.0], [-6.35, 10.99]], "flat": {"shape": "a line", "raised_atoms": 0, "distances_between_neighbours_ang": [2.83], "each_atom's_nearest_in_the_slab_ang": ["Mo 2.76, Mo 2.76, Mo 2.89, S 3.08, S 3.08", "S 2.61, S 2.61"], "heights_over_the_clean_slab's_highest_atom_but_H_ang": [0.51, 1.91], "largest_move_of_a_slab_atom_but_H_ang": 0.17, "bader_charge_e": 0.9, "atoms'_Hirshfeld_moments_muB": [0.0, 0.0], "moment_of_the_cell_muB": 0.0, "highest_filled_and_lowest_empty_level_on_the_mesh_from_the_vacuum_eV": [-4.95, -3.63], "binding_within_the_cluster_lifted_off_and_frozen_eV": 2.54, "binding_of_that_frozen_cluster_to_the_slab_eV": 3.71, "distance_to_its_periodic_image_ang": 10.7, "atoms_from_its_middle_ang": ["Sn 1.06 -0.61 -0.70", "Sn -1.06 0.61 0.70"], "nearest_slab_atoms_ang": ["S -0.71 2.32 -1.24", "S -2.36 -0.55 -1.24", "Mo 0.87 -2.39 -2.80", "Mo 2.51 0.44 -2.80", "Mo -0.72 0.41 -2.73", "S 4.09 -0.51 -1.26", "S 2.49 -3.29 -1.26", "S -0.70 -3.29 -1.23", "S 2.50 2.25 -1.23"]}}, "states_in_HSE06+D3(BJ)": {"flat": {"moment_of_the_cell_muB": 0.0, "highest_filled_and_lowest_empty_level_on_the_mesh_from_the_vacuum_eV": [-5.11, -3.38]}, "clean slab": {"band_edges_from_the_vacuum_on_a_3x3_mesh_through_Gamma_eV": [-6.25, -4.62]}}, "lone_adatom": {"binding_against_the_free_atom_eV": {"r²SCAN+rVV10": 3.46, "PBEsol": 3.6, "rev-vdW-DF2": 3.35, "HSE06+D3(BJ)": 3.99}, "in_r²SCAN+rVV10": {"each_atom's_nearest_in_the_slab_ang": ["Mo 2.99, Mo 2.99, Mo 2.99, S 3.22, S 3.22, S 3.22"], "heights_over_the_clean_slab's_highest_atom_but_H_ang": [0.73], "largest_move_of_a_slab_atom_but_H_ang": 0.08, "bader_charge_e": 0.51, "atoms'_Hirshfeld_moments_muB": [0.2], "moment_of_the_cell_muB": 2.0, "highest_filled_and_lowest_empty_level_on_the_mesh_from_the_vacuum_eV": [-5.59, -5.0]}}, "free_atom's_unpaired_electrons": {"r²SCAN+rVV10": 2.0, "PBEsol": 2.0, "rev-vdW-DF2": 2.0, "HSE06+D3(BJ)": 2.0}, "clean_slab_in_r²SCAN+rVV10": {"band_edges_from_the_vacuum_on_a_3x3_mesh_through_Gamma_eV": [-6.02, -4.85]}, "notes_on_the_results": {"doubts": ["The program questioned the state or energy of the free atom in PBEsol (fractionally_occupied_shell) and the free atom in rev-vdW-DF2 (fractionally_occupied_shell)."]}, "run_times": ["relaxations with a learned potential, and not DFT, 5 runs (48 to 49 atoms): 1 to 10 s each on one shared H100.", "search for a cluster's structures on the learned potential PET-MAD-S v1.6.0, 2 runs (48 to 49 atoms): 83 to 243 s each on 8 vCPUs (Intel Xeon).", "search for a cluster's structures on the learned potential PET-OMat-S v1.0.0, 2 runs (48 to 49 atoms): 81 to 183 s each on 8 vCPUs (AMD EPYC, Intel Xeon).", "r²SCAN+rVV10 points of a first look at a cluster, in the DFT code, 3 runs (48 to 49 atoms): 75 to 155 s each on 8 vCPUs (AMD EPYC 9755).", "r²SCAN+rVV10 points of a first look at a cluster (first steps chosen on PET-MAD-S v1.6.0, corrected to them), in the DFT code, 3 runs (48 to 49 atoms): 93 to 145 s each on 8 vCPUs (AMD EPYC, AMD EPYC 9755).", "r²SCAN+rVV10 points of a first look at a cluster (first steps chosen on PET-OMat-S v1.0.0, corrected to them), in the DFT code, 5 runs (48 to 49 atoms): 81 to 196 s each on 8 vCPUs (AMD EPYC 9755, Intel Xeon).", "r²SCAN+rVV10 points that relax a cluster (first steps chosen on PET-OMat-S v1.0.0, corrected to them), in the DFT code, 2 runs (49 atoms): 51 to 510 s each on 8 vCPUs (Intel Xeon).", "r²SCAN+rVV10 points that relax a cluster, with the search for lower states (first steps chosen on PET-OMat-S v1.0.0, corrected to them), in the DFT code (49 atoms): 313 s on 16 vCPUs (AMD EPYC).", "PBEsol points that relax a cluster, with the search for lower states (first steps chosen on PET-OMat-S v1.0.0, corrected to them), in the DFT code (49 atoms): 42 s on 16 vCPUs (AMD EPYC).", "rev-vdW-DF2 points that relax a cluster, with the search for lower states (first steps chosen on PET-OMat-S v1.0.0, corrected to them), in the DFT code (49 atoms): 123 s on 16 vCPUs (Intel Xeon).", "HSE06+D3(BJ) single point of a cluster on its slab, with the search for lower states, in the DFT code (49 atoms): 37 s on one H100.", "r²SCAN+rVV10 single points of a cluster lifted off its slab, with the search for lower states, in the DFT code (2 atoms): 106 s on 8 vCPUs (Intel Xeon).", "r²SCAN+rVV10 relaxation of a clean slab (47 atoms): 125 s on 16 vCPUs (AMD EPYC).", "test of whether clusters break a slab's bonds, on the learned potential PET-MAD-S v1.6.0 (51 atoms): 55 s on 4 vCPUs (Intel Xeon).", "test of whether clusters break a slab's bonds, on the learned potential PET-OMat-S v1.0.0 (51 atoms): 50 s on 4 vCPUs (Intel Xeon).", "drawing of a cluster's random starts, 14 runs (48 to 53 atoms): 2 to 4 s each on 4 vCPUs (AMD EPYC, Intel Xeon).", "r²SCAN+rVV10 points that relax a cluster, with the search for lower states, in the DFT code (48 atoms): 184 s on 16 vCPUs (AMD EPYC).", "PBEsol relaxation of a clean slab, 2 runs (47 atoms): 14 to 40 s each on 16 vCPUs (AMD EPYC).", "PBEsol points that relax a cluster, with the search for lower states, in the DFT code (48 atoms): 220 s on 16 vCPUs (AMD EPYC 9755).", "rev-vdW-DF2 relaxation of a clean slab, 2 runs (47 atoms): 23 to 50 s each on 16 vCPUs (AMD EPYC).", "rev-vdW-DF2 points that relax a cluster, with the search for lower states, in the DFT code (48 atoms): 919 s on 16 vCPUs (Intel Xeon).", "HSE06+D3(BJ) single point of a cluster on its slab, with the search for lower states, in the DFT code (48 atoms): 705 s on 32 vCPUs (AMD EPYC 9755).", "r²SCAN+rVV10 single point of a clean slab, with the search for lower states, in the DFT code (47 atoms): 124 s on 16 vCPUs (AMD EPYC).", "r²SCAN+rVV10 states of a free atom in the DFT code (1 atoms): 148 s on 8 vCPUs (AMD EPYC).", "r²SCAN+rVV10 single point of a clean slab, for its band edges, in the DFT code (47 atoms): 10 s on one H200.", "PBEsol single point of a clean slab, with the search for lower states, in the DFT code (47 atoms): 35 s on 16 vCPUs (AMD EPYC).", "PBEsol states of a free atom in the DFT code (1 atoms): 70 s on 8 vCPUs (AMD EPYC).", "rev-vdW-DF2 single point of a clean slab, with the search for lower states, in the DFT code (47 atoms): 39 s on 16 vCPUs (AMD EPYC).", "rev-vdW-DF2 states of a free atom in the DFT code (1 atoms): 54 s on 8 vCPUs (AMD EPYC).", "HSE06+D3(BJ) single point of a clean slab, with the search for lower states, in the DFT code (47 atoms): 30 s on one H100.", "HSE06+D3(BJ) states of a free atom in the DFT code (1 atoms): 107 s on 8 vCPUs (AMD EPYC).", "HSE06+D3(BJ) single point of a clean slab, for its band edges, in the DFT code (47 atoms): 10 s on one H100."]}